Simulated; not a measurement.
{"material": "Imma SiB₃(010) on I4/m Ba₂CaWO₆(112)", "family": "junctions of semiconductors and insulators", "design": {"substrate": "Ba2CaWO6", "film": "SiB3", "fit": 1}, "method": "One abrupt interface between two stoichiometric slabs in vacuum, at 0 K, with the film strained to the substrate. Indices are on the axes of each space group's standard setting. Each crystal was relaxed beforehand in r²SCAN+rVV10 in VASP. The learned potential PET-MAD ranked its faces and endings, and with D3 chose the arrangement, and but for magnetic metals and some other magnets set the film's thinning and inner displacements and each slab's far face, which DFT holds as they are. r²SCAN+rVV10 in our DFT code (PAW, 480 eV, dipole correction) relaxed up to 6 Å on each side of the interface, and the same atoms of each slab alone, for up to three pairs of endings. The values are those of the pair with the highest work of separation less the cost of its two cuts, which is the potential's less what the bare slabs gain in DFT. That pair's bare film is then compared, by its shape, with a table, made once beforehand, of the substrates that this library's calculations relaxed for the same cut of its face. Here the most like of them lies clearly above the lowest in a cell that tiles this one, of those with no more paired anions. So the film is also started from that lowest slab, strained to fit, and relaxed and run in the same way as the search's. It ends 0.20 J/m² lower, so the work of separation, the film's bare levels and the dipole are that film's. The field that carries the film's band edges to the interface in the joined cell is still fitted with the search's own film. Band edges are those of the unstrained bulk crystals in HSE06, plus any spin–orbit shift, lined up by the atoms' potentials in each slab's middle, and followed to the interface along any field there. The spin–orbit shifts of Ba₂CaWO₆ are from r²SCAN in VASP.", "check_against_measurements": {"summary": "The valence offsets were compared with published measurements on 103 pairs, whatever face was measured, and the conduction offsets on 40, many of them derived from measured gaps. They were 0.91 and 0.93 eV off (root mean square). Half of the valence offsets were within 0.38 eV, but 19 missed by over 1 eV, and the worst by 3.9 eV. Sorted afterwards, those with a face that is said to be made neutral by a partly filled plane, or with a warning of a field, did no better than predicting no change, and those with a gap of over 6 eV were about 1.2 eV off. The work and the dipole are unchecked. About a fifth of the library was added after this comparison: most of its magnets, ordered alloys and semimetals, every crystal of over 24 atoms, and those with Pr, Nd or a noble gas.", "properties": {"valence offset": {"bar": "missed, with a mean error in a change of 0.92 eV, against a bar of 0.35 and 1.76 for predicting no change", "least_change_taken_as_resolved": "0.95 eV"}, "conduction offset": {"bar": "missed, with a mean error in a change of 0.70 eV, against a bar of 0.35 and 1.42 for predicting no change", "least_change_taken_as_resolved": "0.95 eV"}}}, "known_limit": "Our DFT code often warns that a k-mesh, which is shifted off Γ, lacks the crystal's symmetry. For 107 bulk crystals with that warning, the HSE06 gaps were within 0.1 eV of VASP's. Its effect on the slabs is untested.", "warnings": ["Only those faces of SiB₃ that have small cells were tried, so it may have one of lower energy.", "Nothing tests how far the two crystals would react in time, or whether this interface could be grown. Other faces, endings or oxygen contents can give very different values."], "caution": "Some of these results are doubtful; see the notes after them.", "substrate": {"formula": "Ba2CaWO6", "space_group": "I4/m", "lattice_lengths_A": [5.925, 5.925, 8.382], "face": "(112)", "cells_in_the_ending": 1, "outer_planes_before_relaxing": "O₂, Ba₂CaWO₂ at 1.6 Å, O₄ at 3.1 Å (the cut goes through a plane of O₄, and leaves it partly filled, with O₂)", "on_the_relaxed_bare_face": "each element's outermost atom lies at a depth of 0.0 Å for O, 0.9 Å for Ca, 1.0 Å for Ba and 1.3 Å for W", "hse06_gap_eV": 4.25, "r2scan_rvv10_gap_without_spin_orbit_coupling_eV": 3.27, "spin_orbit_coupling_included": true, "bare_ionisation_energy_eV": 7.08, "bare_electron_affinity_eV": 2.84}, "film": {"formula": "SiB3", "space_group": "Imma", "lattice_lengths_A": [8.352, 12.542, 6.2], "face": "(010)", "cells_in_the_ending": 1, "outer_planes_before_relaxing": "Si₂, Si₂ at 1.2 Å, B₄ at 1.7 Å, B₄ at 2.2 Å (the cut goes through a plane of Si₄, and leaves it partly filled, with Si₂)", "on_the_relaxed_bare_face": "each element's outermost atom lies at a depth of 0.0 Å for Si and 1.3 Å for B", "note": "The lattice lengths are the unstrained crystal's, and the bare levels the strained film's.", "hse06_gap_eV": 2.15, "r2scan_rvv10_gap_without_spin_orbit_coupling_eV": 1.53, "spin_orbit_coupling_included": false, "bare_ionisation_energy_eV": 5.72, "bare_electron_affinity_eV": 3.57}, "fit": "1 cell of SiB₃(010) on 1 of Ba₂CaWO₆(112), with [001] along [11-1], in 49.7 Å² and 198 atoms; the film is strained by +0.3% and −4.4% in the plane and +0.9% along its normal", "values": {"valence_offset_eV": 2.06, "conduction_offset_eV": -0.04, "work_of_separation_J_per_m2": null, "shortest_distance_across_A": 1.67, "interface_dipole_eV": 0.7, "alignment": "between types I and II, as the two conduction edges are nearly level"}, "standard_errors": {}, "definitions": {"valence_offset_eV": "The film's valence edge less the substrate's.", "conduction_offset_eV": "The film's conduction edge less the substrate's.", "work_of_separation_J_per_m2": "The energy to part the interface into two relaxed slabs, with the film still strained.", "shortest_distance_across_A": "The shortest distance between an atom of the substrate and one of the film.", "interface_dipole_eV": "How far joining raises the film's levels against the substrate's, from where a common vacuum level puts them."}, "search": ["Ba₂CaWO₆ ends, before relaxing and in one cell of its face, in O₂, Ba₂CaWO₂ at 1.6 Å, O₄ at 3.1 Å (the cut goes through a plane of O₄, and leaves it partly filled, with O₂)", "SiB₃ ends, before relaxing and in one cell of its face, in Si₂, Si₂ at 1.2 Å, B₄ at 1.7 Å, B₄ at 2.2 Å (the cut goes through a plane of Si₄, and leaves it partly filled, with Si₂)"], "other_endings": ["with Ba₂CaWO₆ ending in O₂, Ba₂CaWO₂ at 1.4 Å, O₄ at 2.8 Å (the cut goes through a plane of O₄, and leaves it partly filled, with O₂), the search's own cells rank 0.43 J/m² behind in the same DFT, and that pair was taken no further"], "bonding": "shortest distance across 1.67 Å (Si–O, the film's atom first); contacts within 1.17 times their covalent radii and 0.7 Å of both atoms' shortest: Si–O 4.0 per nm² at 1.67–1.68 Å, Si–W 2.0 per nm² at 2.57 Å, Si–Ba 2.0 per nm² at 3.51 Å", "structure": {"cell_A": [[5.926, 0.0, 0.0], [0.0, 8.379, 0.0], [0.0, 0.0, 60.48]], "symbols": "O O O Ba Ba Ca W O O O O O O Ba Ba Ca W O O O O O O Ba Ba Ca W O O O O O O Ba Ba Ca W O O O O O O Ba Ba Ca W O O O O O O Ba Ba Ca W O O O O O O Ba Ba Ca W O O O Si Si Si Si B B B B B B B B B B B B B B B B B B B B B B B B Si Si Si Si Si Si Si Si B B B B B B B B B B B B B B B B B B B B B B B B Si Si Si Si Si Si Si Si B B B B B B B B B B B B B B B B B B B B B B B B Si Si Si Si Si Si Si Si B B B B B B B B B B B B B B B B B B B B B B B B Si Si Si Si", "substrate_atoms": 70, "positions_from_the_learned_potential_A": [[2.26, 8.37, 7.09], [4.61, 4.2, 7.14], [0.14, 2.3, 8.27], [3.06, 6.35, 8.12], [3.06, 2.01, 8.11], [0.29, 8.37, 8.02], [5.86, 4.18, 8.44], [0.15, 6.07, 8.29], [4.9, 4.18, 9.96], [1.76, 4.17, 9.05], [4.31, 8.37, 9.74], [1.52, 0.03, 9.91], [2.95, 6.45, 11.13], [5.92, 1.96, 11.25], [0.0, 6.4, 11.25], [2.94, 4.19, 11.13], [2.96, 8.37, 11.12], [3.02, 1.92, 11.18], [1.61, 8.38, 12.53], [4.33, 8.32, 12.53], [1.36, 4.19, 12.77], [4.57, 4.24, 12.77], [5.89, 2.27, 14.09], [2.97, 6.28, 14.13], [2.97, 2.09, 14.13], [0.0, -0.0, 14.13], [0.0, 4.19, 14.13], [0.04, 6.11, 14.17], [4.57, 4.19, 15.49], [1.36, 4.14, 15.49], [4.32, -0.0, 15.73], [1.61, 0.05, 15.73], [2.93, 6.46, 17.05], [0.0, 2.09, 17.09], [0.0, 6.28, 17.09], [2.97, 4.19, 17.09], [2.97, -0.0, 17.09], [3.0, 1.92, 17.13], [1.61, -0.0, 18.45], [4.32, 8.32, 18.45], [1.36, 4.19, 18.7], [4.57, 4.24, 18.7], [5.89, 2.27, 20.02], [2.96, 6.28, 20.06], [2.96, 2.09, 20.06], [0.0, -0.0, 20.06], [0.0, 4.19, 20.06], [0.04, 6.11, 20.09], [4.57, 4.19, 21.41], [1.36, 4.14, 21.41], [4.32, -0.0, 21.66], [1.61, 0.05, 21.66], [2.93, 6.49, 23.03], [0.01, 2.05, 22.94], [0.01, 6.34, 22.94], [2.94, 4.2, 22.94], [2.98, 0.02, 23.04], [3.01, 1.93, 23.05], [1.65, 0.04, 24.48], [4.36, 8.37, 24.41], [1.14, 4.12, 24.27], [4.33, 4.25, 24.69], [5.79, 2.32, 25.87], [3.0, 6.34, 25.87], [3.02, 2.11, 25.95], [5.9, 0.01, 26.23], [5.88, 4.21, 25.74], [0.01, 6.09, 25.8], [1.81, 4.23, 26.73], [4.36, 7.79, 27.79], [4.5, 0.32, 53.39], [0.9, 0.28, 53.02], [4.39, 6.9, 52.03], [1.46, 2.24, 52.1], [1.4, 7.41, 51.46], [4.45, 3.05, 51.3], [1.41, 5.67, 51.33], [4.43, 1.32, 51.46], [2.81, 6.5, 50.96], [3.03, 2.27, 50.97], [0.02, 6.47, 50.9], [5.84, 2.26, 50.89], [2.36, 7.93, 50.03], [3.49, 3.74, 50.07], [2.39, 5.01, 50.08], [3.46, 0.82, 50.03], [0.51, 5.0, 50.03], [5.33, 0.81, 49.97], [0.49, 7.92, 49.99], [5.34, 3.74, 50.01], [2.83, 6.46, 49.17], [3.01, 2.3, 49.16], [0.09, 6.44, 49.11], [5.75, 2.28, 49.11], [1.47, 5.53, 48.62], [4.38, 1.38, 48.61], [1.45, 7.36, 48.61], [4.39, 3.21, 48.61], [4.43, 6.46, 48.04], [1.42, 2.28, 48.04], [1.77, 4.54, 46.88], [4.08, 4.21, 46.87], [1.78, 0.02, 46.88], [4.08, 0.34, 46.88], [1.42, 2.28, 45.7], [4.43, 6.47, 45.7], [4.4, 3.2, 45.14], [1.44, 7.38, 45.13], [4.4, 1.36, 45.14], [1.44, 5.55, 45.14], [5.76, 2.28, 44.61], [0.09, 6.47, 44.61], [3.03, 2.28, 44.59], [2.82, 6.47, 44.59], [5.34, 3.74, 43.72], [0.51, 7.93, 43.72], [5.34, 0.82, 43.72], [0.51, 5.01, 43.72], [3.48, 0.82, 43.71], [2.37, 5.01, 43.7], [3.47, 3.74, 43.7], [2.37, 7.93, 43.7], [5.78, 2.28, 42.83], [0.07, 6.47, 42.83], [3.05, 2.28, 42.81], [2.8, 6.47, 42.81], [4.41, 1.36, 42.29], [1.44, 5.55, 42.29], [4.41, 3.2, 42.29], [1.44, 7.39, 42.29], [1.46, 2.28, 41.73], [4.38, 6.47, 41.73], [4.74, 0.35, 40.55], [1.11, 0.02, 40.55], [4.74, 4.21, 40.55], [1.12, 4.53, 40.55], [4.38, 6.47, 39.37], [1.46, 2.28, 39.37], [1.44, 7.39, 38.81], [4.41, 3.2, 38.81], [1.44, 5.55, 38.81], [4.41, 1.36, 38.81], [2.8, 6.47, 38.29], [3.05, 2.28, 38.28], [0.07, 6.47, 38.27], [5.78, 2.28, 38.26], [2.37, 7.93, 37.39], [3.47, 3.74, 37.39], [2.37, 5.01, 37.39], [3.48, 0.82, 37.39], [0.51, 5.01, 37.38], [5.34, 0.82, 37.38], [0.51, 7.93, 37.38], [5.34, 3.74, 37.38], [2.82, 6.47, 36.5], [3.03, 2.28, 36.5], [0.09, 6.47, 36.48], [5.76, 2.28, 36.48], [1.44, 5.55, 35.96], [4.41, 1.36, 35.96], [1.44, 7.39, 35.96], [4.4, 3.2, 35.96], [4.43, 6.47, 35.4], [1.42, 2.28, 35.4], [1.77, 4.54, 34.22], [4.08, 4.21, 34.22], [1.78, 0.02, 34.22], [4.08, 0.34, 34.22], [1.41, 2.29, 33.06], [4.44, 6.45, 33.04], [4.39, 3.22, 32.46], [1.46, 7.36, 32.51], [4.39, 1.39, 32.53], [1.45, 5.53, 32.45], [5.75, 2.29, 31.99], [0.1, 6.46, 31.95], [3.01, 2.29, 31.96], [2.83, 6.46, 31.93], [5.34, 3.72, 31.03], [0.52, 7.94, 31.13], [5.32, 0.79, 31.16], [0.5, 5.04, 31.02], [3.47, 0.8, 31.14], [2.39, 5.04, 31.0], [3.46, 3.72, 31.01], [2.38, 7.93, 31.11], [5.82, 2.2, 30.21], [0.06, 6.55, 30.16], [2.98, 2.2, 30.18], [2.83, 6.53, 30.13], [4.4, 1.41, 29.86], [1.45, 5.61, 29.6], [4.4, 3.11, 29.6], [1.44, 7.48, 29.71], [1.42, 1.74, 29.06], [4.42, 6.59, 28.96], [4.68, 4.36, 28.03], [1.14, 4.07, 28.25]], "relaxed_positions_A": [[2.26, 8.37, 7.09], [4.61, 4.2, 7.14], [0.14, 2.3, 8.27], [3.06, 6.35, 8.12], [3.06, 2.01, 8.11], [0.29, 8.37, 8.02], [5.86, 4.18, 8.44], [0.15, 6.07, 8.29], [4.9, 4.18, 9.96], [1.76, 4.17, 9.05], [4.31, 8.37, 9.74], [1.52, 0.03, 9.91], [2.95, 6.45, 11.13], [5.92, 1.96, 11.25], [0.0, 6.4, 11.25], [2.94, 4.19, 11.13], [2.96, 8.37, 11.12], [3.02, 1.92, 11.18], [1.61, 8.38, 12.53], [4.33, 8.32, 12.53], [1.36, 4.19, 12.77], [4.57, 4.24, 12.77], [5.89, 2.27, 14.09], [2.97, 6.28, 14.13], [2.97, 2.09, 14.13], [0.0, 0.0, 14.13], [0.0, 4.19, 14.13], [0.04, 6.11, 14.17], [4.57, 4.19, 15.49], [1.36, 4.14, 15.49], [4.32, 0.0, 15.73], [1.61, 0.05, 15.73], [2.93, 6.46, 17.05], [0.0, 2.09, 17.09], [0.0, 6.28, 17.09], [2.97, 4.19, 17.09], [2.97, 0.0, 17.09], [3.0, 1.92, 17.13], [1.61, 0.0, 18.45], [4.32, 8.32, 18.45], [1.36, 4.19, 18.7], [4.57, 4.24, 18.7], [5.89, 2.27, 20.02], [2.96, 6.28, 20.06], [2.96, 2.09, 20.06], [0.0, 0.0, 20.06], [0.0, 4.19, 20.06], [0.04, 6.11, 20.09], [4.57, 4.19, 21.41], [1.36, 4.14, 21.41], [4.32, 0.0, 21.66], [1.61, 0.05, 21.66], [2.92, 6.49, 23.01], [0.0, 2.06, 22.99], [0.01, 6.33, 22.99], [2.94, 4.21, 22.97], [2.97, 0.02, 23.04], [3.01, 1.93, 23.03], [1.65, 0.04, 24.47], [4.36, 8.38, 24.41], [1.12, 4.12, 24.26], [4.4, 4.27, 24.63], [5.82, 2.33, 25.91], [3.03, 6.35, 25.88], [3.04, 2.14, 25.9], [5.9, 0.02, 26.25], [5.9, 4.22, 25.79], [0.02, 6.11, 25.86], [1.82, 4.26, 26.73], [4.38, 7.79, 27.83], [4.5, 0.27, 53.42], [0.9, 0.24, 53.05], [4.4, 6.86, 52.06], [1.47, 2.2, 52.13], [1.41, 7.37, 51.49], [4.46, 3.01, 51.33], [1.42, 5.63, 51.36], [4.44, 1.27, 51.49], [2.82, 6.46, 51.0], [3.04, 2.23, 51.0], [0.03, 6.43, 50.93], [5.84, 2.22, 50.92], [2.37, 7.89, 50.06], [3.5, 3.7, 50.1], [2.4, 4.97, 50.11], [3.46, 0.78, 50.06], [0.52, 4.96, 50.06], [5.34, 0.77, 50.01], [0.5, 7.88, 50.02], [5.34, 3.7, 50.04], [2.84, 6.42, 49.2], [3.02, 2.26, 49.19], [0.1, 6.4, 49.14], [5.76, 2.24, 49.14], [1.47, 5.49, 48.65], [4.39, 1.34, 48.64], [1.46, 7.32, 48.64], [4.39, 3.17, 48.64], [4.44, 6.42, 48.07], [1.42, 2.23, 48.07], [1.78, 4.5, 46.91], [4.08, 4.17, 46.91], [1.78, -0.02, 46.91], [4.08, 0.3, 46.91], [1.42, 2.24, 45.73], [4.43, 6.43, 45.73], [4.41, 3.15, 45.17], [1.45, 7.34, 45.16], [4.41, 1.32, 45.17], [1.45, 5.51, 45.17], [5.77, 2.24, 44.64], [0.09, 6.43, 44.64], [3.04, 2.24, 44.63], [2.82, 6.43, 44.62], [5.34, 3.7, 43.75], [0.52, 7.89, 43.75], [5.34, 0.78, 43.75], [0.52, 4.97, 43.75], [3.48, 0.78, 43.74], [2.38, 4.97, 43.73], [3.48, 3.7, 43.74], [2.38, 7.89, 43.73], [5.79, 2.24, 42.86], [0.07, 6.43, 42.86], [3.06, 2.24, 42.84], [2.8, 6.43, 42.84], [4.41, 1.32, 42.32], [1.45, 5.51, 42.32], [4.41, 3.15, 42.32], [1.45, 7.34, 42.32], [1.47, 2.23, 41.76], [4.39, 6.42, 41.76], [4.74, 0.31, 40.58], [1.12, -0.02, 40.58], [4.75, 4.17, 40.58], [1.12, 4.49, 40.58], [4.39, 6.43, 39.4], [1.47, 2.24, 39.4], [1.45, 7.34, 38.84], [4.41, 3.15, 38.84], [1.45, 5.51, 38.84], [4.41, 1.32, 38.84], [2.8, 6.43, 38.32], [3.05, 2.24, 38.32], [0.07, 6.43, 38.3], [5.79, 2.24, 38.3], [2.38, 7.89, 37.42], [3.48, 3.7, 37.42], [2.38, 4.97, 37.42], [3.48, 0.78, 37.42], [0.52, 4.97, 37.41], [5.34, 0.78, 37.41], [0.52, 7.89, 37.41], [5.34, 3.7, 37.41], [2.82, 6.43, 36.54], [3.04, 2.24, 36.53], [0.09, 6.43, 36.52], [5.77, 2.24, 36.51], [1.45, 5.51, 35.99], [4.41, 1.32, 35.99], [1.45, 7.34, 35.99], [4.41, 3.16, 35.99], [4.43, 6.42, 35.43], [1.43, 2.23, 35.43], [1.78, 4.5, 34.25], [4.08, 4.17, 34.25], [1.78, -0.02, 34.25], [4.08, 0.3, 34.25], [1.43, 2.25, 33.09], [4.44, 6.42, 33.07], [4.41, 3.17, 32.48], [1.46, 7.33, 32.52], [4.41, 1.32, 32.54], [1.46, 5.49, 32.48], [5.78, 2.24, 32.01], [0.1, 6.42, 31.99], [3.03, 2.24, 31.98], [2.84, 6.42, 31.96], [5.36, 3.68, 31.07], [0.53, 7.88, 31.13], [5.35, 0.76, 31.17], [0.51, 4.98, 31.06], [3.49, 0.76, 31.14], [2.4, 4.98, 31.04], [3.47, 3.68, 31.04], [2.39, 7.88, 31.1], [5.86, 2.18, 30.22], [0.05, 6.47, 30.18], [2.99, 2.18, 30.17], [2.86, 6.45, 30.14], [4.43, 1.41, 29.89], [1.44, 5.54, 29.64], [4.43, 3.11, 29.63], [1.44, 7.34, 29.76], [1.44, 1.79, 29.0], [4.43, 6.56, 28.96], [4.66, 4.35, 28.04], [1.18, 4.05, 28.26]], "largest_force_eV_per_A": 0.057}, "notes_on_the_results": {"warnings": ["Ba₂CaWO₆'s bare levels, and so the dipole, are those of its partly filled plane, and may be far from a real surface's. So may the line-up, where the crystals hardly bond.", "Alone, the slab of SiB₃ has states deep in its gap, as a face that isn't fully reconstructed does. Its bare levels, the dipole and the work may therefore be far from a real surface's, and so may the line-up where the crystals hardly bond.", "The joined cell has next to no gap in r²SCAN, so the offsets depend on how the states there are filled.", "Alone, the slab of SiB₃ has rearranged, moving an atom of Si by 1.6 Å. Its bare levels are that slab's, and the work is measured against it.", "The joined cell is the search's own, and wasn't started again from the lower bare film, so it may not be the lowest. A lower one would have a higher work, and could have another line-up and dipole.", "The comparison with measurements had each search's own bare slabs and joined cell, so it doesn't test a work that is found this way.", "The comparison with measurements had no search of the whole zone, and took every spin–orbit shift from r²SCAN, so it doesn't test how the edges of SiB₃ are found here."], "why_null": "Values of work_of_separation_J_per_m2 that aren't known to be sound are left out."}, "run_times": ["structure search with the learned potential PET-MAD and D3 (198 atoms): 755 s on 16 vCPUs (Intel Xeon).", "r²SCAN+rVV10 potentials and edges of a bulk crystal in our DFT code, 2 runs (10 to 32 atoms): 14 to 16 s each on 16 vCPUs (AMD EPYC, Intel Xeon).", "HSE06 band edges of a bulk crystal in our DFT code, 2 runs (10 to 32 atoms): 11 to 16 s each on 16 vCPUs (AMD EPYC, Intel Xeon).", "r²SCAN+rVV10 relaxation of a slab in our DFT code, 5 runs (70 to 198 atoms): 84 to 662 s each on 16 vCPUs (AMD EPYC, Intel Xeon).", "r²SCAN+rVV10 single point of a slab in our DFT code, 5 runs (70 to 198 atoms): 66 to 421 s each on 16 vCPUs (AMD EPYC, Intel Xeon).", "r²SCAN+rVV10 relaxation of the film that starts from the table's slab in our DFT code (128 atoms): 360 s on 16 vCPUs (Intel Xeon).", "r²SCAN+rVV10 single point of the film that starts from the table's slab in our DFT code (128 atoms): 66 s on 16 vCPUs (Intel Xeon).", "HSE06 band edges of Ba₂CaWO₆, at listed points and over the zone, in our DFT code (10 atoms): 17 s on 16 vCPUs (AMD EPYC).", "HSE06 band edges of SiB₃, at listed points and over the zone, in our DFT code (32 atoms): 24 s on 16 vCPUs (AMD EPYC)."]}